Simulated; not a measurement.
{"title": "Ordered monolayers of R–COOH (R = butyl) on bare rutile GeO₂(110)", "method": "Plane-wave PAW DFT in VASP 6.6.1, at 0 K with no vibrations. rev-vdW-DF2 relaxed the structures, and r²SCAN+rVV10, optB88-vdW and BEEF-vdW are single points on those. The three vdW-DFs use VASP's recommended PAW datasets at 500 eV, and r²SCAN+rVV10 harder ones at 600 eV. The single points have real-space projectors, a dipole correction and on a metal a finer mesh of k-points than the relaxations. Smearing is Gaussian, of 0.15 eV on a metal and otherwise 0.03, and energies are extrapolated to none. At each density, rigid molecules with extended chains were packed from random starts, the learned potential PET-MAD-S with D3 relaxed and varied the best of those, and DFT relaxed the lowest few. The free molecule is the lowest of up to four conformers, with its chain extended. A second search on the potential began from the lowest arrangements of the heads and their protons that it had found with ethyl tails.", "known_errors": "This kind of calculation missed our marks against measured monolayers, each of which was compared at its measured density, or else at the one with the lowest energy per molecule. For 33 layers the change of work function was off by 0.5 to 0.6 eV (69 to 87%, by the functional), mostly too negative, which is about as poor as guessing one value. Only 8 of those were measured from a clean face, and there rev-vdW-DF2 was off by 0.4 eV (56%). The tilts of 22 were off by 23° (109%), mostly too large. The thicknesses of 13 were off by 18%, and the densities of 18 by 19%, both mostly too small. The energies are unchecked. A second, harder search of 55 random layers found a packing over 0.1 eV lower for 3 of them, by up to 0.3 eV (16%). It moved their changes of work function, which depend strongly on the packing, by about 0.14 eV (12%) on average, and by up to 1.6 eV. Finer k-points moved 16 layers' energies by at most 0.02 eV (0.3% on average). The layer is a perfect crystal with at most three molecules in its cell, on a flat face. So small a cell can space the heads unevenly, which overstates a layer's crowding. A real layer has disordered chains, domains and pinholes, and may rebuild the face, as thiolates do on Cu, Ag and Au by binding adatoms. The search started from the stated form of the head, with acidic protons free to move, so another form may be lower. No barrier to forming the layer, or to its falling apart, was calculated. The energies leave out the entropy that a gas loses on binding, and any solvent, so they don't by themselves say which density forms. ", "face": {"name": "bare rutile GeO₂(110)", "made": "The slab was cut from the bulk crystal, with 4 trilayers, of which the lowest 2 are held. Its back is bare and relaxed. It keeps the lattice constants of r²SCAN+rVV10, and was relaxed again in each layer's own cell.", "caveat": "Binding on this face changes with the number of layers. On the bare slab, split water is bound about 0.1 eV (7%) more weakly than with five or six."}, "molecule": {"formula": "C₅H₁₀O₂", "smiles": "OC(=O)CCCC", "R": "butyl"}, "equation": "R–COOH → RCOO* + H*", "notation": "* marks what is on the face, and a negative energy is downhill from the clean face and the gas. The H* is on one of the face's anions. A tilt is from the face's normal, and the thickness runs from the clean face's highest atom to each molecule's highest, both other than H, and is averaged over the cell's molecules. The change of work function is that of the vacuum level over the face, against that under the slab. It leaves out band bending.", "layers": [{"molecules_per_nm²": 4.2, "area_per_molecule_Å²": 23.8, "molecules_in_the_cell": 3, "k_points": "2×2", "energy_of_the_equation_per_molecule_eV": {"rev-vdW-DF2": -2.02, "r²SCAN+rVV10": -2.31, "optB88-vdW": -2.25, "BEEF-vdW": -1.44}, "energy_per_area_in_rev-vdW-DF2_eV_per_nm²": -8.5, "change_of_work_function_eV": {"rev-vdW-DF2": -2.53, "r²SCAN+rVV10": -2.6, "optB88-vdW": -2.53, "BEEF-vdW": -2.48}, "tilt_of_each_tail_degrees": [63, 57, 50], "thickness_Å": 4.8, "gauche_bonds_within_the_cell's_tails": 0, "each_molecule's_bonds_to_the_face_Å": ["O–Ge 1.99", "O–Ge 2.06", "O–Ge 1.99, O–Ge 2.00"], "packings_relaxed_with_the_potential": 473, "DFT's_other_packings_above_it_eV_per_molecule": [0.01, 0.04], "notes_on_the_results": {"doubts": ["Protons moved as it relaxed. In each cell the molecules have given 2 to the face, where by the equation they give 3. The values are of the relaxed structure."]}}, {"molecules_per_nm²": 3.74, "area_per_molecule_Å²": 26.8, "molecules_in_the_cell": 2, "k_points": "2×3", "energy_of_the_equation_per_molecule_eV": {"rev-vdW-DF2": -2.18, "r²SCAN+rVV10": -2.48, "optB88-vdW": -2.41, "BEEF-vdW": -1.68}, "energy_per_area_in_rev-vdW-DF2_eV_per_nm²": -8.1, "change_of_work_function_eV": {"rev-vdW-DF2": -2.41, "r²SCAN+rVV10": -2.48, "optB88-vdW": -2.41, "BEEF-vdW": -2.35}, "tilt_of_each_tail_degrees": [58, 54], "thickness_Å": 4.8, "gauche_bonds_within_the_cell's_tails": 0, "each_molecule's_bonds_to_the_face_Å": ["O–Ge 2.01", "O–Ge 1.99, O–Ge 1.99"], "packings_relaxed_with_the_potential": 479, "DFT's_other_packings_above_it_eV_per_molecule": [0.04, 0.13]}, {"molecules_per_nm²": 2.8, "area_per_molecule_Å²": 35.7, "molecules_in_the_cell": 1, "k_points": "3×3", "energy_of_the_equation_per_molecule_eV": {"rev-vdW-DF2": -2.37, "r²SCAN+rVV10": -2.76, "optB88-vdW": -2.62, "BEEF-vdW": -1.85}, "energy_per_area_in_rev-vdW-DF2_eV_per_nm²": -6.6, "change_of_work_function_eV": {"rev-vdW-DF2": -2.46, "r²SCAN+rVV10": -2.53, "optB88-vdW": -2.46, "BEEF-vdW": -2.42}, "tilt_of_each_tail_degrees": [84], "thickness_Å": 3.1, "gauche_bonds_within_the_cell's_tails": 0, "each_molecule's_bonds_to_the_face_Å": ["O–Ge 1.98, O–Ge 2.06"], "packings_relaxed_with_the_potential": 201, "DFT's_other_packings_above_it_eV_per_molecule": [0.02, 0.05]}], "between_the_densities": {"molecules_per_nm²_with_the_lowest_energy_per_molecule": {"rev-vdW-DF2": 2.8, "r²SCAN+rVV10": 2.8, "optB88-vdW": 2.8, "BEEF-vdW": 2.8}, "one_density_is_within_0.05_eV_of_the_lowest_in_every_method": true, "energy_of_each_added_molecule_eV": {"from 2.80 to 3.74 per nm²": {"rev-vdW-DF2": -1.6, "r²SCAN+rVV10": -1.6, "optB88-vdW": -1.8, "BEEF-vdW": -1.1}, "from 3.74 to 4.20 per nm²": {"rev-vdW-DF2": -0.7, "r²SCAN+rVV10": -0.9, "optB88-vdW": -1.0, "BEEF-vdW": 0.5}}, "note": "An added molecule's energy is a small difference between two layers, which magnifies their errors several times."}, "structure_of_one_layer": {"molecules_per_nm²": 4.2, "cell_Å": [[1.008, 8.402, 0.0], [-8.294, 1.68, 0.0], [0.0, 0.0, 36.0]], "atoms_Å": ["O -5.47 7.56 1.00 held", "Ge -3.64 5.04 2.46 held", "Ge -4.30 8.40 2.07 held", "O -3.16 6.82 2.16 held", "O -6.46 1.58 2.16 held", "O -5.47 7.56 3.44 held", "O -3.65 5.04 4.26 held", "Ge -5.47 7.56 5.28 held", "Ge -4.81 4.20 5.51 held", "O -5.02 9.39 5.39 held", "O -3.59 7.41 5.39 held", "O -3.65 5.04 6.68 held", "O -5.48 7.58 7.29", "Ge -3.65 5.05 8.63", "Ge -4.31 8.41 8.51", "O -3.19 6.87 8.54", "O -6.43 1.55 8.60", "O -5.45 7.56 9.76", "O -3.66 5.09 10.49", "Ge -5.51 7.58 11.68", "Ge -4.79 4.27 11.78", "O -5.06 9.41 11.68", "O -3.64 7.49 11.87", "O -3.69 5.08 12.97", "O 0.50 4.20 1.00 held", "Ge -5.97 3.36 2.46 held", "Ge -6.63 6.72 2.07 held", "O -5.48 5.14 2.16 held", "O 0.52 6.62 2.16 held", "O 0.50 4.20 3.44 held", "O -5.97 3.36 4.26 held", "Ge 0.50 4.20 5.28 held", "Ge -7.13 2.52 5.51 held", "O -7.34 7.71 5.39 held", "O -5.92 5.73 5.39 held", "O -5.97 3.36 6.68 held", "O 0.49 4.21 7.29", "Ge -5.98 3.37 8.64", "Ge -6.63 6.73 8.51", "O -5.52 5.18 8.55", "O 0.54 6.59 8.60", "O 0.49 4.19 9.76", "O -5.99 3.40 10.54", "Ge 0.49 4.25 11.66", "Ge -7.17 2.54 11.73", "O -7.38 7.75 11.58", "O -5.95 5.76 11.65", "O -5.98 3.37 13.02", "O -4.15 0.84 1.00 held", "Ge -1.32 6.72 2.46 held", "Ge -2.99 1.68 2.07 held", "O -0.83 8.50 2.16 held", "O -4.13 3.26 2.16 held", "O -3.14 9.24 3.44 held", "O -1.32 6.72 4.26 held", "Ge -3.14 9.24 5.28 held", "Ge -2.48 5.88 5.51 held", "O -3.70 2.67 5.39 held", "O -2.27 0.69 5.39 held", "O -1.32 6.72 6.68 held", "O -4.16 0.86 7.31", "Ge -1.33 6.73 8.64", "Ge -2.99 1.69 8.54", "O -0.88 8.54 8.56", "O -4.11 3.23 8.60", "O -4.14 0.83 9.79", "O -1.40 6.78 10.55", "Ge -4.19 0.89 11.69", "Ge -2.54 5.89 11.83", "O -3.72 2.69 11.69", "O -2.32 0.74 11.88", "O -1.29 6.71 13.01", "O -1.82 2.52 1.00 held", "Ge -0.00 -0.00 2.46 held", "Ge -0.66 3.36 2.07 held", "O -7.81 3.46 2.16 held", "O -1.81 4.94 2.16 held", "O -1.82 2.52 3.44 held", "O -0.00 -0.00 4.26 held", "Ge -1.82 2.52 5.28 held", "Ge -0.16 7.56 5.51 held", "O -1.38 4.35 5.39 held", "O 0.05 2.37 5.39 held", "O 1.01 8.40 6.68 held", "O -1.84 2.53 7.31", "Ge -0.01 0.01 8.61", "Ge -0.67 3.37 8.52", "O -7.84 3.51 8.55", "O -1.78 4.91 8.58", "O -1.81 2.51 9.80", "O -0.07 0.09 10.50", "Ge -1.85 2.56 11.74", "Ge -0.18 7.59 11.74", "O -1.37 4.37 11.73", "O 0.04 2.43 11.85", "O 0.01 -0.01 12.95", "O 0.52 9.82 14.81", "C -0.34 10.76 14.75", "O -0.97 11.16 13.72", "C -0.68 11.40 16.07", "C -1.21 12.82 16.06", "C -1.54 13.26 17.49", "C -2.09 14.68 17.58", "H 0.21 11.32 16.71", "H -1.42 10.72 16.54", "H -0.47 13.50 15.61", "H -2.10 12.90 15.41", "H -2.26 12.55 17.93", "H -0.63 13.17 18.12", "H -2.31 14.97 18.61", "H -1.38 15.39 17.14", "H -3.01 14.76 16.99", "O -3.29 -0.33 14.81", "C -4.14 0.60 14.77", "O -4.52 1.22 13.70", "C -4.78 1.00 16.09", "C -5.37 2.40 16.24", "C -5.66 2.68 17.72", "C -6.25 4.06 17.97", "H -4.03 0.81 16.87", "H -5.57 0.24 16.26", "H -4.67 3.16 15.85", "H -6.30 2.50 15.66", "H -6.34 1.90 18.11", "H -4.72 2.57 18.30", "H -6.48 4.22 19.03", "H -5.57 4.85 17.64", "H -7.19 4.18 17.40", "O -7.63 6.12 13.64", "C -6.73 6.84 14.21", "O -5.77 7.49 13.65", "C -6.83 6.98 15.70", "C -7.40 8.36 16.09", "C -7.52 8.52 17.60", "C -8.11 9.87 18.00", "H -5.83 6.85 16.13", "H -7.48 6.18 16.09", "H -6.75 9.15 15.67", "H -8.39 8.50 15.61", "H -8.16 7.71 18.00", "H -6.53 8.38 18.07", "H -8.19 9.98 19.09", "H -7.49 10.70 17.61", "H -9.12 10.00 17.57", "H -1.74 7.34 13.73", "H -0.32 0.73 13.85", "H -5.47 2.65 13.51"]}, "run_times": ["rev-vdW-DF2 relaxation of a molecule in VASP, with the learned potential PET-MAD-S choosing the steps, 2 runs (17 atoms): 191 to 204 s each on 32 vCPUs (AMD EPYC).", "single points of a molecule in VASP, in rev-vdW-DF2, optB88-vdW, BEEF-vdW (17 atoms): 233 s on 32 vCPUs (AMD EPYC).", "single points of a molecule in VASP, in r²SCAN+rVV10 (17 atoms): 247 s on 32 vCPUs (Intel Xeon).", "search over packings with the learned potential PET-MAD-S and D3, 12 runs (94 to 147 atoms): 687 to 2,311 s each on 32 vCPUs (AMD EPYC, Intel Xeon).", "rev-vdW-DF2 relaxation in VASP, with the learned potential PET-MAD-S choosing the steps, 16 runs (65 to 147 atoms): 367 to 1,250 s each on 32 vCPUs (AMD EPYC, Intel Xeon).", "single points in VASP, in rev-vdW-DF2, optB88-vdW, BEEF-vdW, 5 runs (65 to 147 atoms): 629 to 1,903 s each on 32 vCPUs (AMD EPYC, Intel Xeon).", "single points in VASP, in r²SCAN+rVV10, 6 runs (48 to 147 atoms): 659 to 2,377 s each on 32 vCPUs (AMD EPYC, Intel Xeon).", "single points in VASP, in rev-vdW-DF2, with spin, 3 runs (65 to 147 atoms): 589 to 960 s each on 32 vCPUs (Intel Xeon).", "search over packings with the learned potential PET-MAD-S and D3, 6 runs (59 to 65 atoms): 228 to 442 s each on 16 vCPUs (AMD EPYC, Intel Xeon).", "rev-vdW-DF2 relaxation in VASP, with the learned potential PET-MAD-S choosing the steps, 3 runs (48 atoms): 387 to 594 s each on 16 vCPUs (AMD EPYC, Intel Xeon).", "single points in VASP, in rev-vdW-DF2, optB88-vdW, BEEF-vdW (48 atoms): 1,062 s on 16 vCPUs (AMD EPYC)."]}